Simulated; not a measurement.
{"property": "local vibrational modes of a defect", "host": "monoclinic HfO₂", "formula": "HfO2", "defect": "C on a site of O paired with Lu on a site of Hf", "symbol": "C_O–Lu_Hf", "charge": "+3", "space_group_of_the_host": "P2_1/c", "series": ["Local modes of C on a site of O paired with another defect, in monoclinic HfO₂", "Local modes of C_O–Lu_Hf in monoclinic HfO₂, by charge", "Local modes of C_O–Lu_Hf(+3) across hosts"], "method": "Every value is calculated by DFT, and not measured, in the plane-wave PAW program VASP 6.6.1, and is in the meta-GGA r²SCAN unless it's under another method's name. The cell has 96 sites, on the lattice of r²SCAN in our DFT code, with one mean-value k-point, a cutoff of 500 eV and the PAW files C_GW_new, Hf_sv_GW, Lu and O_GW_new. Its charge has a uniform background, and its forces no correction for that. Each run began with a rough one in PBEsol, from neutral atoms, whose mismatch in charge can set off a BRMIX warning there. The form and spin that it starts from were the lowest at this charge in HSE06, in a search of many sites, shapes and spins in our DFT code, on an earlier build, in which this charge is stable for some Fermi levels. That leaves out states whose carrier spreads into the host's bands. Such a search misses a lower form in about 4% of cases. r²SCAN relaxed that start, and moved the light atom (C#1) by ±0.02 Å along three axes. The other force constants began as the perfect supercell's in r²SCAN, with guessed springs for new bonds. Those that a local mode needs were then calculated, by further moves along it, until at least 95% of it lay along calculated moves. That analysis is by our own code. To compare methods, the screened hybrid HSE06 and the GGAs PBEsol and RPBE were each set to relax the defect in that cell, and to move it there along the highest of those modes, up to three (only the highest of a degenerate set), allowing for a small change in their shape. As a check, r²SCAN did the same in a larger cell, of 144 sites. All keep that one lattice. Each method's own would change its values. There is no dispersion term, spin–orbit coupling, temperature or zero-point expansion of the lattice.", "lab_check": "For modes of heavier atoms, r²SCAN passed a check against 45 measured lines in semiconductors, with none in an oxide. It found no mode for one. Its harmonic values of the rest were 2.0% off on average and 9% at worst, and its changes between defects in one host were 8% off, with the right sign in 269 of the 270 that were over 3%. HSE06 was about 2% off, and PBEsol and RPBE 3 to 4% too low. Over both H and heavier atoms, 45 isotope shifts were 4.6% off. Most of the measured lines were read in abstracts, reviews and tables, and no mode in a gap of the host's bands was among them.", "known_error": "In 95 defects in oxides, nitrides and other crystals with wide gaps, a cell of about twice this size changed local modes by 0.5% on average and 2.6% at most, but for one that relaxed otherwise. A 2×2×2 k-mesh changed those of about 120 defects by 0.2% on average and 3% at most. Harder PAW files at 950 eV changed 115 defects' modes by 0.5% on average and 7% at most. Moving every atom changed three defects' by at most 0.2%. A mode near a band's edge can count as local in one cell and not in another, and one can be missed if it's weakly localised, above all in a gap, or if it lies mostly on a displaced neighbour. Under 1,000 cm⁻¹ HSE06's values, which come from its forces, are now and then rough. ", "definitions": "A local mode here lies outside the perfect crystal's phonon bands (over 1% above their top, or in a gap and 2.5% clear of them), and has at least 30% of its kinetic energy on the light atoms and their neighbours. The defect's other atoms may have modes of their own, which are given apart, and only where they were calculated and lie over 2% above the bands. The point group is that of the atoms within about 3 Å of the defect, to 0.05 Å. Modes that it makes degenerate are given as one, at their mean, since the cell's shape and its k-points can split them, and can lower the point group too. Wavenumbers are harmonic unless they're called anharmonic, and are for each element's commonest isotope. Whether a mode shows in infrared absorption or Raman scattering isn't calculated. A light atom's force constants and own wavenumbers are with every other atom held, along its three principal axes, and aren't lines of a spectrum. Its quartiles are those of the wavenumbers among which its kinetic energy along that axis is shared once all atoms move. Inside the host's bands these are rough, since they rest mostly on the perfect crystal's force constants, and are no sharp lines. A small v is a vacancy.", "notes": ["In the search r²SCAN preferred a somewhat different structure, so in r²SCAN this one may be metastable."], "structure_in_r²SCAN": {"shape": "One C lies between the sites, with 2 O at 1.31 to 1.33 Å and 2 Hf at 2.40 to 2.65 Å. One Lu lies on a 7-fold site of Hf, with 6 O at 2.12 to 2.29 Å. A 3-fold site of O is empty, 4.44 Å from the C and 2.23 Å from the Lu. Those two atoms are 3.12 Å apart.", "point_group": "C1", "atoms_Å": {"C#1": "0.000 0.000 0.000", "O#2": "-0.364 -0.904 0.873", "O#3": "-0.701 1.115 0.192", "Hf#4": "1.215 -0.451 -2.015", "Hf#5": "-2.423 -0.061 1.060", "Lu#6": "2.924 -0.179 1.061"}, "largest_force_left_eV/Å": 0.008}, "electrons_in_r²SCAN": {"net_spin_μB": 0, "least_gap_within_one_spin_at_the_k_point_eV": 3.5, "energies_of_other_net_spins_above_it_unrelaxed_eV": {"2 μB": 2.64}}, "top_of_the_host's_phonon_bands_in_r²SCAN": "820 cm⁻¹, from the force constants of a perfect cell of 144 sites. Those lack the long-range field of the longest longitudinal optical waves, which may lie higher, or in a gap. Without that field a gap among the optical bands can also close, and a mode in it then isn't listed.", "local_modes": [{"r²SCAN_wavenumber_cm⁻¹": 1282, "degeneracy": 1, "lies": "56% above the host's phonon bands", "shares_of_its_kinetic_energy": {"C#1": 0.63, "O#2": 0.29, "O#3": 0.07}, "moves_for_a_longest_of_1": {"C#1": "0.63 0.21 -0.75", "O#2": "-0.22 -0.36 0.41", "O#3": "-0.20 0.20 0.10"}, "changes_of_bonds_with_those_moves": {"C#1–O#2": 1.4, "C#1–O#3": 0.55, "C#1–Hf#4": -0.92, "C#1–Hf#5": 0.89}, "isotopes_in_r²SCAN": [{"change": "¹³C in place of ¹²C at C#1", "wavenumber_cm⁻¹": 1250, "shift_cm⁻¹": -31.4}, {"change": "¹⁸O in place of ¹⁶O at O#2", "wavenumber_cm⁻¹": 1262, "shift_cm⁻¹": -19.7}], "by_method_cm⁻¹": {"r²SCAN": 1282, "HSE06": 1342, "PBEsol": 1261, "RPBE": 1255, "r²SCAN in the larger cell": 1282}, "methods'_range_as_%_of_their_mean": 6.8}, {"r²SCAN_wavenumber_cm⁻¹": 1162, "degeneracy": 1, "lies": "42% above the host's phonon bands", "motion": "C#1 moves to and fro between O#2 and O#3, lengthening one distance as it shortens the other: an asymmetric stretch.", "shares_of_its_kinetic_energy": {"C#1": 0.67, "O#3": 0.24, "O#2": 0.07}, "moves_for_a_longest_of_1": {"C#1": "0.38 -0.92 0.07", "O#2": "0.02 0.24 -0.14", "O#3": "-0.29 0.42 0.09"}, "changes_of_bonds_with_those_moves": {"C#1–O#2": -0.84, "C#1–O#3": 1.48, "C#1–Hf#4": -0.31, "C#1–Hf#5": 0.3}, "isotopes_in_r²SCAN": [{"change": "¹³C in place of ¹²C at C#1", "wavenumber_cm⁻¹": 1131, "shift_cm⁻¹": -30.4}, {"change": "¹⁸O in place of ¹⁶O at O#3", "wavenumber_cm⁻¹": 1146, "shift_cm⁻¹": -15.9}], "by_method_cm⁻¹": {"r²SCAN": 1162, "HSE06": 1239, "PBEsol": 1159, "RPBE": 1133, "r²SCAN in the larger cell": 1167}, "methods'_range_as_%_of_their_mean": 9.1}, {"r²SCAN_wavenumber_cm⁻¹": 846, "degeneracy": 1, "lies": "3% above the host's phonon bands, but so near them that the longest longitudinal optical waves, which the cell lacks, may reach it", "motion": "It's mostly a motion of other atoms, with under a tenth of its kinetic energy on C#1.", "shares_of_its_kinetic_energy": {"O#2": 0.45, "O#3": 0.4, "C#1": 0.1}, "moves_for_a_longest_of_1": {"C#1": "0.40 0.01 -0.35", "O#2": "-0.42 0.90 -0.09", "O#3": "-0.02 -0.84 0.45"}, "changes_of_bonds_with_those_moves": {"C#1–O#2": -0.22, "C#1–O#3": -0.37, "C#1–Hf#4": -0.5, "C#1–Hf#5": 0.51}, "isotopes_in_r²SCAN": [{"change": "¹³C in place of ¹²C at C#1", "wavenumber_cm⁻¹": 843, "shift_cm⁻¹": -3.4}], "by_method_cm⁻¹": {"r²SCAN": 846, "HSE06": 860, "PBEsol": 821, "RPBE": 827, "r²SCAN in the larger cell": 845}, "methods'_range_as_%_of_their_mean": 4.6}], "light_atoms_in_r²SCAN": [{"atom": "C#1", "neighbours_Å": {"O#2": 1.308, "O#3": 1.331, "Hf#4": 2.396, "Hf#5": 2.645}, "principal_axes": [{"axis": "0.69 0.13 -0.71", "force_constant_eV/Å²": 50.6, "own_wavenumber_cm⁻¹": 1071, "quartiles_cm⁻¹": [610, 1280, 1280]}, {"axis": "0.32 -0.94 0.14", "force_constant_eV/Å²": 41.7, "own_wavenumber_cm⁻¹": 972, "quartiles_cm⁻¹": [340, 1160, 1160]}, {"axis": "0.65 0.32 0.69", "force_constant_eV/Å²": 11.8, "own_wavenumber_cm⁻¹": 517, "quartiles_cm⁻¹": [380, 560, 610]}]}], "bonds_by_method_Å": {"mean from C#1 to O#2 and O#3": {"r²SCAN": 1.32, "HSE06": 1.308, "PBEsol": 1.324, "RPBE": 1.33, "r²SCAN in the larger cell": 1.319}}, "host_crystal": {"primitive_cell_Å": ["5.1136 0.0000 -0.0068", "0.0000 5.1816 0.0000", "-0.8647 0.0000 5.2237"], "supercell_matrices": {"96 sites": [[0, 0, -2], [2, 0, 1], [-1, -2, 0]]}}, "run_times": ["r²SCAN relaxation, force constants and local modes, in VASP, in the small cell (96 atoms): 7,820 s on 16 vCPUs (AMD EPYC).", "HSE06 relaxation and displacements, in VASP, in the small cell (96 atoms): 9,194 s on 32 vCPUs (AMD EPYC).", "PBEsol relaxation and displacements, in VASP, in the small cell (96 atoms): 1,786 s on 16 vCPUs (AMD EPYC).", "RPBE relaxation and displacements, in VASP, in the small cell (96 atoms): 1,951 s on 16 vCPUs (AMD EPYC).", "r²SCAN relaxation and displacements, in VASP, in the main cell (144 atoms): 4,703 s on 32 vCPUs (AMD EPYC).", "r²SCAN single point at another spin, in VASP, in the small cell (96 atoms): 253 s on 32 vCPUs (AMD EPYC)."]}